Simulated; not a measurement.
{"subject": "a clean grain boundary", "material": "TiN (rock salt)", "boundary": "Σ13 (431)[-111] symmetric tilt boundary", "method": "Plane-wave PAW DFT in our DFT code, at 0 K, without vibrations or spin–orbit coupling. The cell is a periodic bicrystal of 120 atoms, with two equivalent boundaries about 13 Å apart. r²SCAN relaxed its atoms (to 0.01 eV/Å, from a shaken start in place of the program's test for saddles) and its third vector, with the other two held at r²SCAN's bulk lattice. The boundary's energy is the bicrystal's excess over the perfect crystal, on the same k-points in the plane. The work of separation is the energy to part one boundary into two faces in the same repeat, so it has no plastic work and no larger reconstruction. The faces are as the cut leaves them, and may keep part of the boundary. r²SCAN relaxed the faces on a coarser mesh, and their energy is on the bicrystal's. The values in PBEsol and RPBE are single points on r²SCAN's structures, scaled evenly to each method's own bulk volume. The bicrystal's mesh has 72 k-points, a Gaussian smearing of 0.15 eV is extrapolated to none, and the smooth cutoff's middle is 510 eV in r²SCAN, 480 eV in PBEsol and 480 eV in RPBE. The search for lower electronic states was on for these energies.", "search": "Potentials only proposed the structures. 3,902 trials, many with annealing, varied the grains' slide and the boundary's number of atoms, in repeats of up to 2 coincidence cells, at the crystal's own composition. Most ran on the learned potential NEP89, and the learned potential PET-MAD ranked the best. The first two searches, which were independent, ended on the same energy. r²SCAN relaxed 4 candidates, and this is the lowest that ended soundly, or the simplest within 0.003 J/m² plus 0.7% of it. The cut is the weakest that the potential found among 97 flat and wavy ones.", "lab_check": "Our energies of conducting compounds' boundaries have no lab check, as we found no usable measurement.", "our_tests": "These are of samples from all our crystals. Of 62 boundaries searched again, about three times as long and from other seeds, 4 fell by 3 to 5% in energy and no other by over 1%. In 30, grains 1.7 times as thick changed the energy by 1.3% on average (at most 6.5%), and the excess volume by 0.03 Å (10% of its mean). Relaxing 13 again, with no symmetry and the program's own tolerances and test for saddles, left 12 within 0.5%, while one grain of the other transformed. On six, VASP's r²SCAN was within 3% of our DFT code's in the work of separation, and in the energy within 4%, or 0.003 J/m² for a twin of 0.02.", "doubts": ["Its work of separation is an upper bound, as a larger repeat or a further search may find a weaker cut."], "geometry": {"relation": "The upper grain is the lower one turned by 180° about the boundary's normal.", "disorientation_deg": 27.8, "lower_grain's_directions": {"x": "[-111]", "y": "[2-57]"}, "r²SCAN_lattice_constants_A": [4.232, 4.232, 4.232], "in_series": ["symmetric tilt about [-111], at 27.8° (the tilt angle, which is 0° on (110))"]}, "boundary_energy_J_m2": {"r²SCAN": 2.48, "PBEsol": 2.579, "RPBE": 2.092}, "work_of_separation_J_m2": {"r²SCAN": 2.51, "PBEsol": 2.62, "RPBE": 1.69}, "agreement": "The methods agree on the sign of the boundary's energy, and span 20% of r²SCAN's value. The methods agree on the sign of the work of separation, and span 37% of r²SCAN's value.", "r²SCAN_plain_faces": {"about": "r²SCAN relaxed the perfect crystal's slab, 14 Å thick or more and in its smallest repeat, at the flat cut on this plane that the potential found weakest. Where the grains' planes differ, it's the mean of their two slabs. They weren't rebuilt, and here lie well above the faces that the boundary's own cut leaves. The work to those faces is the work of that cleaving less the boundary's energy.", "work_of_cleaving_the_perfect_crystal_J_m2": 5.87, "work_of_separation_to_those_faces_J_m2": 3.39}, "r²SCAN_form": {"about": "A bond joins unlike atoms within 2.64 Å, so any between like atoms go uncounted. An atom is disturbed if its nearest shells, of twelve or more atoms, lie, as a root mean square, over a tenth of the shortest bond from their places in either grain. A hole's radius is the distance from its middle to the nearest nucleus. Counts are for one boundary.", "excess_volume_A3_per_A2": 0.54, "repeat_in_coincidence_cells": 1, "repeat's_area_A2": 45.7, "the_boundary's_plane_is": "no mirror or glide plane", "disturbed_atoms_per_nm2": 56.9, "net_bonds_missing_per_nm2": 17.5, "bonds_cut_in_separation_per_nm2": 28.5, "shortest_distances_A": {"bicrystal": {"N–N": 2.56, "N–Ti": 1.92, "Ti–Ti": 2.61}, "bulk": {"N–N": 2.99, "N–Ti": 2.12, "Ti–Ti": 2.99}}, "roomiest_hole's_radius_A": {"bicrystal": 2.04, "bulk": 1.83}}, "r²SCAN_sites": {"about": "The 12 most disturbed of the boundary's unlike sites, and then the bulk's.", "columns": ["element", "height_over_the_boundary_A", "in_each_repeat", "bonds", "shortest_bond_A", "mean_bond_A", "voronoi_volume_A3", "bader_charge_e"], "rows": [["Ti", 0.06, 1, 5, 1.99, 2.04, 10.2, 1.7], ["N", 0.05, 1, 5, 1.97, 2.04, 10.1, -1.68], ["Ti", -1.25, 1, 4, 1.99, 2.01, 11.3, 1.4], ["Ti", -0.68, 1, 4, 2.0, 2.09, 13.0, 1.68], ["Ti", 0.27, 1, 6, 2.04, 2.21, 11.0, 1.83], ["N", 1.34, 1, 4, 1.92, 1.99, 11.0, -1.57], ["N", 0.7, 1, 4, 2.05, 2.09, 13.0, -1.68], ["Ti", 1.35, 1, 5, 1.99, 2.07, 10.3, 1.64], ["N", -0.03, 1, 6, 2.03, 2.22, 11.1, -1.81], ["N", -1.22, 1, 5, 1.96, 2.07, 10.3, -1.68], ["Ti", 1.49, 1, 6, 1.97, 2.12, 9.5, 1.89], ["N", -1.45, 1, 6, 2.0, 2.13, 9.6, -1.83], ["Ti", "bulk", null, 6, 2.12, 2.12, 9.5, 1.83], ["N", "bulk", null, 6, 2.12, 2.12, 9.5, -1.83]]}, "r²SCAN_other_forms": [{"repeat_in_coincidence_cells": 1, "boundary_energy_J_m2": 2.491, "excess_volume_A3_per_A2": 0.5}, {"repeat_in_coincidence_cells": 1, "boundary_energy_J_m2": 2.514, "excess_volume_A3_per_A2": 0.44}], "r²SCAN_structure": {"about": "The relaxed bicrystal, in Cartesian Å. One boundary lies at z = 12.99, and the other at about 0.", "cell": [[7.33, 0.0, 0.0], [2.443, 6.23, 0.0], [0.0, 0.0, 25.972]], "atoms": ["N 3.77 4.22 0.05", "Ti 7.46 4.23 0.06", "Ti 5.06 5.91 0.27", "N 3.75 1.39 0.70", "N 8.58 3.20 1.34", "Ti 4.85 2.99 1.35", "Ti 2.56 4.82 1.49", "N 6.15 4.78 1.57", "N 1.29 0.22 1.89", "Ti 4.95 0.26 1.96", "Ti 2.36 1.92 2.25", "N 6.12 1.90 2.45", "Ti 7.31 3.57 2.82", "N 3.67 3.60 2.83", "Ti 4.96 5.28 3.21", "N 8.59 5.28 3.21", "Ti 7.35 0.74 3.56", "N 3.70 0.71 3.60", "N 1.25 2.38 4.04", "Ti 4.87 2.36 4.11", "Ti 2.46 4.08 4.43", "N 6.12 4.06 4.49", "N 3.69 5.75 4.86", "Ti 7.36 5.75 4.90", "Ti 2.48 1.17 5.27", "N 6.14 1.19 5.28", "Ti 7.35 2.86 5.69", "N 3.66 2.88 5.72", "N 8.57 4.55 6.12", "Ti 4.91 4.55 6.12", "Ti 0.01 0.01 6.53", "N 6.13 6.23 6.53", "N 1.24 1.67 6.94", "Ti 4.89 1.68 6.95", "Ti 2.45 3.36 7.34", "N 6.13 3.35 7.38", "Ti 7.33 5.05 7.78", "N 3.68 5.03 7.78", "Ti 2.47 0.46 8.18", "N 6.13 0.46 8.20", "N 3.70 2.14 8.60", "Ti 7.34 2.14 8.63", "N 8.56 3.84 9.01", "Ti 4.89 3.86 9.05", "Ti 2.49 5.49 9.45", "N 6.11 5.51 9.47", "N 1.25 0.95 9.87", "Ti 4.92 0.89 9.89", "Ti 2.49 2.64 10.22", "N 6.13 2.63 10.23", "Ti 7.45 4.27 10.64", "N 3.68 4.35 10.74", "Ti 4.84 6.07 11.10", "N 8.53 5.96 11.22", "N 3.67 1.41 11.54", "Ti 7.27 1.49 11.56", "Ti 4.87 2.99 11.74", "N 1.26 3.15 11.77", "Ti 2.49 4.87 12.31", "N 1.17 0.33 12.95", "N 6.01 2.01 13.04", "Ti 2.31 2.00 13.05", "Ti 4.72 0.32 13.26", "N 6.03 4.84 13.68", "N 1.20 3.03 14.33", "Ti 4.93 3.24 14.33", "Ti 7.22 1.41 14.48", "N 3.63 1.45 14.55", "N 8.48 6.01 14.87", "Ti 4.82 5.97 14.95", "Ti 7.41 4.31 15.23", "N 3.66 4.33 15.43", "Ti 2.46 2.66 15.81", "N 6.11 2.63 15.82", "Ti 4.81 0.95 16.19", "N 1.19 0.95 16.20", "Ti 2.42 5.49 16.54", "N 6.08 5.52 16.59", "N 8.52 3.85 17.03", "Ti 4.90 3.87 17.09", "Ti 7.31 2.15 17.41", "N 3.65 2.17 17.48", "N 6.09 0.48 17.85", "Ti 2.41 0.48 17.89", "Ti 7.30 5.06 18.26", "N 3.63 5.04 18.27", "Ti 2.42 3.37 18.68", "N 6.11 3.35 18.70", "N 1.20 1.68 19.11", "Ti 4.86 1.68 19.11", "Ti 9.76 6.22 19.52", "N 3.65 0.00 19.52", "N 8.53 4.56 19.92", "Ti 4.88 4.55 19.94", "Ti 7.32 2.87 20.33", "N 3.64 2.88 20.36", "Ti 2.44 1.18 20.76", "N 6.09 1.20 20.77", "Ti 7.30 5.77 21.17", "N 3.65 5.76 21.18", "N 6.07 4.09 21.58", "Ti 2.43 4.09 21.61", "N 1.21 2.39 22.00", "Ti 4.88 2.37 22.04", "Ti 7.28 0.74 22.44", "N 3.66 0.72 22.45", "N 8.53 5.28 22.86", "Ti 4.85 5.34 22.88", "Ti 7.29 3.59 23.21", "N 3.64 3.60 23.21", "Ti 2.32 1.96 23.62", "N 6.10 1.88 23.72", "Ti 4.94 0.16 24.09", "N 1.24 0.27 24.21", "N 6.11 4.82 24.52", "Ti 2.50 4.74 24.54", "Ti 4.91 3.24 24.72", "N 8.51 3.08 24.75", "Ti 7.28 1.36 25.29", "N 8.61 5.90 25.94"]}, "notes_on_the_results": {"doubts": ["In r²SCAN, PBEsol and RPBE the cleaved cell is spin-polarised."]}, "run_times": ["search for the boundary's low forms, on the learned potential NEP89 (in LAMMPS) and the learned potential PET-MAD, 4 runs: 1,319 to 1,703 s each on 16 vCPUs (AMD EPYC, Intel Xeon).", "r²SCAN relaxation of the bulk, in our DFT code (2 atoms): 16 s on 16 vCPUs (AMD EPYC).", "r²SCAN relaxation of one form of the boundary, with single points of it and of the perfect crystal, in our DFT code, 3 runs (116 to 120 atoms): 488 to 1,237 s each on 16 vCPUs (AMD EPYC, Intel Xeon, Intel Xeon Platinum 8488C).", "r²SCAN relaxation of one form of the boundary, with single points of it and of the perfect crystal, in our DFT code (228 atoms): 1,892 s on 32 vCPUs (AMD EPYC 9755).", "r²SCAN single points of the bicrystal and the perfect crystal, in our DFT code, 3 runs (116 to 120 atoms): 607 to 2,535 s each on 32 vCPUs (AMD EPYC, Intel Xeon).", "search for the weakest cut, on the learned potential PET-MAD (120 atoms): 163 s on 16 vCPUs (AMD EPYC).", "r²SCAN relaxation and single point of the cleaved cell, in our DFT code (120 atoms): 2,540 s on 32 vCPUs (Intel Xeon).", "PBEsol relaxation of the bulk, in our DFT code (2 atoms): 14 s on 16 vCPUs (AMD EPYC).", "PBEsol single points of the bicrystal and the perfect crystal, in our DFT code (120 atoms): 714 s on 16 vCPUs (Intel Xeon).", "PBEsol single point of the cleaved cell, in our DFT code (120 atoms): 683 s on 32 vCPUs (Intel Xeon).", "RPBE relaxation of the bulk, in our DFT code (2 atoms): 17 s on 16 vCPUs (AMD EPYC).", "RPBE single points of the bicrystal and the perfect crystal, in our DFT code (120 atoms): 888 s on 16 vCPUs (Intel Xeon).", "RPBE single point of the cleaved cell, in our DFT code (120 atoms): 1,045 s on 32 vCPUs (Intel Xeon).", "search for the perfect crystal's weakest flat cut, on the learned potential PET-MAD (68 atoms): 28 s on 8 vCPUs (AMD EPYC).", "r²SCAN relaxation and single point of the cleaved cell, in our DFT code (68 atoms): 2,430 s on 16 vCPUs (Intel Xeon)."]}